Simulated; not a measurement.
{"formula": "PbZr3O7", "space_group": "P2_1/m", "property": "band gap", "method": {"name": "HSE06, without phonons or spin–orbit coupling, but for the values that name the coupling", "program": "dft", "known_error": "In our tests on 56 compounds of Tl, Pb or Bi, HSE06 without spin–orbit coupling missed the measured gap by 0.5 eV on average, and was usually too wide."}, "notes": ["HSE06's band edges were sought on its k-mesh, at points where the ground state's bands lie at or near their edges, and where its own levels pointed to a narrower gap. So a place that symmetry doesn't fix is usually taken from those bands, and is only rough.", "The change that spin–orbit coupling makes to the gap is from HSE06 made self-consistent with it.", "In our tests on 16 gaps under 4 eV, HSE06 with the coupling was 0.2 eV narrower than measured on average, and it can be 1 eV narrower in an ionic crystal.", "Coordinates of k are in the reciprocal axes of the conventional cell."], "values": {"band_gap_eV": 4.25, "gap_type": "indirect", "valence_top_at": "near k = (0.5, 0.45, −0.39)", "conduction_bottom_at": "zone-boundary point k = (0.5, 0, 0)", "least_direct_gap_eV": 4.57, "least_direct_gap_at": "zone-boundary point k = (0.5, 0, 0)", "band_gap_with_spin_orbit_eV": 3.97, "least_direct_gap_with_spin_orbit_eV": 4.29}, "structure": {"cell": {"a": 7.059, "b": 4.005, "c": 11.647, "beta": 97.64}, "sites": [["Pb", "2e", 0.0164, 0.25, 0.3705], ["Zr", "2e", 0.3125, 0.25, 0.9318], ["Zr", "2e", 0.4498, 0.25, 0.6061], ["Zr", "2e", 0.7623, 0.25, 0.8429], ["O", "2e", 0.0509, 0.25, 0.8592], ["O", "2e", 0.1561, 0.25, 0.5575], ["O", "2e", 0.2455, 0.25, 0.1087], ["O", "2e", 0.4475, 0.25, 0.7863], ["O", "2e", 0.5294, 0.25, 0.4312], ["O", "2e", 0.6391, 0.25, 0.0162], ["O", "2e", 0.7484, 0.25, 0.6712]], "relaxed_in": "r²SCAN", "starting_structure": "a guess, made by putting other elements into another crystal's structure, and relaxing or resizing it with learned potentials"}, "ground_state": {"method": "r²SCAN", "program": "dft", "energy_above_hull_meV_per_atom": 58, "band_gap_eV": 3.54, "band_gap_with_spin_orbit_eV": 3.24, "magnetic_order": "none"}, "run_times": {"this_property": ["HSE06 single point with band energies, 2 runs (22 atoms): 23 s (12 k-points, bands at 3 k-points) and 27 s (18 k-points, bands at 6 k-points) on 16 vCPUs (AMD EPYC).", "HSE06+SOC single point with band energies (22 atoms, 12 k-points, bands at 3 k-points): 1.7 min on 32 vCPUs (AMD EPYC).", "Together these used 69 vCPU-minutes."]}}